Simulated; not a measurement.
{"series": "Adsorption of MeOH on fluorinated crystalline oxides", "what_changes": "the oxide", "about": "These values are gathered from the members' own records, and the series may have further members that aren't given here. A pair of members is compared in the methods that have both. The methods disagree on it if two put it in opposite orders, each by more than any stated margin, and it's otherwise too close to tell if one is within that margin. Signs are counted likewise. A percentage is null where the mean size is within the margin. Agreement between methods doesn't show that they're right.", "quantities": [{"quantity": "adsorption energy, in eV", "methods_and_checks": ["Plane-wave PAW DFT, with one adsorbate in a periodic slab's cell. A learned potential proposed the poses, r²SCAN+rVV10 relaxed the best, and the other functionals took its lowest structure, which they relaxed again on metals and left as it was elsewhere, so another form may be lower in them. Each value is for the lowest structure found in which the adsorbate stays whole, counted from the clean slab and the free adsorbate, and is negative for binding. A member that reacted in every start, or in effect in its lowest structure, is missing. Reactions weren't searched for and no barrier was calculated, so a member with no remark on a lower product may be only metastable too. Members can also differ in their cell, as each one's coverage shows, and unlike surfaces in their slab's thickness and in how fully they're ended."], "members": [{"member": "fluorinated MgO(111), with 13.1 bridging F per nm²", "note": "1.1 per nm²; no bond to the surface; its class is unchecked against measurements", "r²SCAN+rVV10": -0.22, "rev-vdW-DF2": -0.16, "RPBE-D3": -0.18, "HSE06-D3": -0.23, "ωB97M-V": -0.21}, {"member": "fluorinated α-Al₂O₃(0001), with 15.3 bridging F per nm²", "note": "0.7 per nm²; no bond to the surface; its class is unchecked against measurements", "r²SCAN+rVV10": -0.25, "rev-vdW-DF2": -0.19, "RPBE-D3": -0.19, "HSE06-D3": -0.23, "ωB97M-V": -0.25}, {"member": "α-cristobalite SiO₂(101) with 4.9 F per nm²", "note": "0.6 per nm²; no bond to the surface; its class is unchecked against measurements", "r²SCAN+rVV10": -0.44, "rev-vdW-DF2": -0.35, "RPBE-D3": -0.32, "HSE06-D3": -0.37, "ωB97M-V": -0.44}, {"member": "fluorinated anatase TiO₂(101), with 5.2 terminal F and 5.2 bridging F per nm²", "note": "0.9 per nm²; O bonded to the surface's Ti at 2.18 Å, hydrogen-bonded; its class is unchecked against measurements", "r²SCAN+rVV10": -0.61, "rev-vdW-DF2": -0.46, "RPBE-D3": -0.33, "HSE06-D3": -0.45, "ωB97M-V": -0.54}, {"member": "fluorinated wurtzite ZnO(10-10), with 11.9 F per nm²", "note": "0.7 per nm²; O bonded to the surface's Zn at 2.02 Å, hydrogen-bonded; counted from a metastable form of the clean slab; its class is unchecked against measurements", "r²SCAN+rVV10": -1.05, "rev-vdW-DF2": -0.87, "RPBE-D3": -0.81, "HSE06-D3": -0.9, "ωB97M-V": -0.95}, {"member": "fluorinated β-Ga₂O₃(010), with 2.9 terminal F and 8.7 bridging F per nm²", "note": "0.7 per nm²; O bonded to the surface's Ga at 1.96 Å, hydrogen-bonded; counted from a metastable form of the clean slab; its class is unchecked against measurements", "r²SCAN+rVV10": -1.85, "rev-vdW-DF2": -1.61, "RPBE-D3": -1.37, "HSE06-D3": -1.7, "ωB97M-V": -1.77}, {"member": "fluorinated rutile GeO₂(110), with 5.6 terminal F and 5.6 bridging F per nm²", "note": "0.9 per nm²; hydrogen-bonded; its class is unchecked against measurements; its own record has a doubt", "r²SCAN+rVV10": -0.45, "rev-vdW-DF2": -0.39, "RPBE-D3": -0.35, "HSE06-D3": -0.38}, {"member": "fluorinated bixbyite Y₂O₃(111), with 3.1 bridging F per nm²", "note": "0.5 per nm²; O bonded to the surface's Y at 2.41 Å, hydrogen-bonded; its class is unchecked against measurements", "r²SCAN+rVV10": -1.18, "rev-vdW-DF2": -1.1, "RPBE-D3": -1.03, "HSE06-D3": -1.24, "ωB97M-V": -1.17}, {"member": "fluorinated monoclinic ZrO₂(-111), with 18.0 F per nm²", "note": "0.8 per nm²; O bonded to the surface's Zr at 2.27 Å, hydrogen-bonded, with 1 Zr–F bond of the slab opened; counted from a metastable form of the clean slab; its class is unchecked against measurements", "r²SCAN+rVV10": -1.28, "rev-vdW-DF2": -1.12, "RPBE-D3": -0.88, "HSE06-D3": -1.28, "ωB97M-V": -1.3}, {"member": "fluorinated bixbyite In₂O₃(111), with 3.4 bridging F per nm²", "note": "0.6 per nm²; O bonded to the surface's In at 2.25 Å, hydrogen-bonded; its class is unchecked against measurements", "r²SCAN+rVV10": -1.33, "rev-vdW-DF2": -1.15, "RPBE-D3": -0.99, "HSE06-D3": -1.27, "ωB97M-V": -1.29}, {"member": "fluorinated rutile SnO₂(110), with 4.7 terminal F and 4.7 bridging F per nm²", "note": "0.8 per nm²; O bonded to the surface's Sn at 2.25 Å, hydrogen-bonded; its class is unchecked against measurements", "r²SCAN+rVV10": -0.87, "rev-vdW-DF2": -0.68, "RPBE-D3": -0.43, "HSE06-D3": -0.72, "ωB97M-V": -0.84}, {"member": "fluorinated hexagonal La₂O₃(0001), with 15.0 F per nm²", "note": "0.8 per nm²; O bonded to the surface's La at 2.67 Å, hydrogen-bonded, with 3 La–F bonds of the slab opened; counted from a metastable form of the clean slab; its class is unchecked against measurements", "r²SCAN+rVV10": -0.9, "rev-vdW-DF2": -0.77, "RPBE-D3": -0.74, "HSE06-D3": -0.76, "ωB97M-V": -0.85}, {"member": "fluorinated monoclinic HfO₂(-111), with 18.3 F per nm²", "note": "0.8 per nm²; O bonded to the surface's Hf at 2.24 Å, hydrogen-bonded, with 1 Hf–F bond of the slab opened; counted from a metastable form of the clean slab; its class is unchecked against measurements", "r²SCAN+rVV10": -1.34, "rev-vdW-DF2": -1.13, "RPBE-D3": -0.87, "HSE06-D3": -1.3, "ωB97M-V": -1.33}], "agreement": {"margin": 0.05, "all methods": {"on_each_member's_sign": {"agree": 13, "disagree": 0}, "on_each_pair's_order": {"agree": 67, "disagree": 2, "too_close_to_tell": 9}}, "rev-vdW-DF2 against r²SCAN+rVV10": {"on_each_member's_sign": {"agree": 13, "disagree": 0}, "on_each_pair's_order": {"agree": 69, "disagree": 0, "too_close_to_tell": 9}, "mean_difference": 0.138, "mean_absolute_difference_as_percent_of_the_mean_size": 15.2, "mean_absolute_difference_in_changes_between_members_as_percent_of_their_mean_size": 12.7}, "RPBE-D3 against r²SCAN+rVV10": {"on_each_member's_sign": {"agree": 13, "disagree": 0}, "on_each_pair's_order": {"agree": 67, "disagree": 2, "too_close_to_tell": 9}, "mean_difference": 0.252, "mean_absolute_difference_as_percent_of_the_mean_size": 27.9, "mean_absolute_difference_in_changes_between_members_as_percent_of_their_mean_size": 32.7}, "HSE06-D3 against r²SCAN+rVV10": {"on_each_member's_sign": {"agree": 13, "disagree": 0}, "on_each_pair's_order": {"agree": 70, "disagree": 0, "too_close_to_tell": 8}, "mean_difference": 0.0723, "mean_absolute_difference_as_percent_of_the_mean_size": 9.2, "mean_absolute_difference_in_changes_between_members_as_percent_of_their_mean_size": 14.7}, "ωB97M-V against r²SCAN+rVV10": {"on_each_member's_sign": {"agree": 12, "disagree": 0}, "on_each_pair's_order": {"agree": 61, "disagree": 0, "too_close_to_tell": 5}, "mean_difference": 0.0317, "mean_absolute_difference_as_percent_of_the_mean_size": 3.7, "mean_absolute_difference_in_changes_between_members_as_percent_of_their_mean_size": 7.4}}}]}